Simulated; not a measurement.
{"formula": "Ni5Ag3", "space_group": "Cmmm", "property": "magnetic ground state among collinear orders", "method": {"name": "r²SCAN", "program": "dft", "known_error": "On metals of V to Ni other than oxides and halides in our tests, it told rightly whether a magnet has a net moment or is an antiferromagnet in 82 of 96, made strong magnets' net moments 14% too large on average, and gave moments to 13 of 22 that have no magnetic order. Its competing phases and elements may have used any of our builds. Put on one zero, their energies agreed within 0.13 meV per atom in nine of ten, but about one magnetic run in fifty ended in another state."}, "notes": ["The moments are spins alone, and a site's is that within a sphere whose radius is about 0.4 of its atom's shortest bond.", "A label such as Ni1 counts that element's sites, in the structure's order.", "Moments that are too large can reverse the polarisation's sign, as they do in iron.", "In our tests r²SCAN made most magnetic metals' net moments too large, a few by over half. A weak moment can be several times too large, and even a large one may not be real."], "caution": "Some of these results are doubtful; see the notes after them.", "structure": {"cell": {"a": 7.454, "b": 7.579, "c": 3.68}, "sites": [["Ni", "2a", 0, 0, 0], ["Ni", "4e", 0.25, 0.25, 0], ["Ni", "4h", 0.2392, 0, 0.5], ["Ag", "2b", 0.5, 0, 0], ["Ag", "4j", 0, 0.2435, 0.5]], "relaxed_in": "r²SCAN", "starting_structure": "a guess, made by putting other elements into a known structure and scaling its cell"}, "values": {"magnetic_order": "ferromagnetic", "kind_of_order_is_decided_in_this_method": true, "net_moment_μB_per_formula_unit": 2.81, "magnetisation_T": 0.32, "site_moments_μB": {"Ni1": 0.73, "Ni2": 0.58, "Ni3": 0.6}, "spin_polarisation_at_fermi_level_percent": -62, "list_of_orders": [{"order": "parallel spins", "energy_meV_per_magnetic_atom": 0}, {"order": "spins opposed in none of the Ni1–Ni3 pairs at 2.56 Å and half of the Ni1–Ni2 pairs at 2.65 Å (0.6 μB on only 4/5 of the Ni)", "energy_meV_per_magnetic_atom": 32}, {"order": "spins opposed in half of the Ni1–Ni3 pairs at 2.56 Å, none of the Ni1–Ni2 pairs at 2.65 Å and all of the Ni3–Ni3 pairs at 3.79 Å", "energy_meV_per_magnetic_atom": 35}]}, "ground_state": {"method": "r²SCAN", "program": "dft", "energy_above_hull_meV_per_atom": 317}, "notes_on_the_results": {"notes": ["By their coarse meshes of k-points, the list's energies can be several meV off.", "The polarisation is averaged over about 0.1 eV, and is negative since it favours the minority spin.", "This is the lowest state found from 19 collinear starts. The list's distances and energies, per Ni, are from rougher runs with fewer k-points, on the structure relaxed from parallel spins. With the two compared states relaxed and with the full k-points, the best other state (spins opposed in half of the Ni1–Ni3 pairs at 2.56 Å, half of Ni1–Ni2 at 2.65 Å and none of Ni3–Ni3 at 3.79 Å) lies 32 meV per Ni higher. The list leaves out further states, from +37 up."]}}